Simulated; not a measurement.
{"material": "amorphous Si₄₂Al₂₉Ta₂₉ oxynitride with 29% N", "family": "silicate, aluminate and oxynitride glasses", "design": {"Al": 29, "Mg": 0, "Sr": 0, "La": 0, "Y": 0, "Sc": 0, "Ta": 29, "Ti": 0, "nitrogen": 29}, "nominal_atomic_percent": {"Si": 15.29, "Al": 10.56, "Ta": 10.56, "O": 45.15, "N": 18.44}, "method": "One small cell of this glass, which a learned potential quenched from the melt. r²SCAN in the DFT code relaxed the atoms without spin, in a cell whose volume the potential had set, and HSE06 was run on the result. A gap lies between a cell's highest filled and lowest empty levels at Γ, so tail and defect states count. The formation energy is from the elements' crystals and O₂ and N₂ molecules, with no correction. The quench is many orders of magnitude faster than any real melt's, and the glass has no hydrogen or pores, so a deposited film may be denser or lighter. This composition may crystallise, unmix or lose nitrogen when it is really melted.", "check_against_measurements": "None of these values has been checked against measurements.", "atoms_in_the_cell": {"Al": 9, "N": 15, "O": 37, "Si": 13, "Ta": 8}, "shows_crystalline_order": false, "formation_energy_ev_per_atom": -2.35, "r2scan_gap_ev": 2.049, "hse06_gap_ev": 2.997, "relaxation": {"converged": true, "steps": 7, "energy_change_ev": -0.311, "largest_force_left_ev_per_angstrom": 0.031}, "structure_from_the_learned_potential": {"cubic_cell_side_angstrom": 10.328, "positions_angstrom": {"Al": [[4.402, 5.355, 6.056], [10.151, 1.929, 9.721], [4.54, 9.93, 2.502], [9.791, 4.914, 6.929], [7.411, 8.335, 3.11], [6.896, 1.474, 3.511], [1.707, 6.683, 6.257], [6.046, 2.209, 0.937], [6.49, 4.459, 3.633]], "N": [[9.662, 0.099, 9.352], [8.1, 4.581, 4.574], [5.831, 6.554, 8.606], [1.266, 5.051, 7.664], [7.857, 5.798, 0.185], [7.87, 9.905, 3.998], [6.198, 3.553, 9.667], [8.35, 8.155, 1.576], [3.379, 0.389, 3.832], [0.941, 7.71, 7.869], [4.746, 4.219, 4.398], [2.679, 3.559, 2.945], [3.076, 7.241, 9.681], [8.158, 5.085, 7.875], [8.69, 1.975, 3.944]], "O": [[3.574, 6.783, 7.009], [0.385, 0.029, 3.919], [9.487, 6.0, 2.696], [8.986, 3.246, 9.786], [6.571, 3.061, 2.509], [2.732, 5.538, 5.095], [8.231, 7.443, 4.452], [5.835, 0.725, 2.331], [2.723, 2.566, 5.821], [7.759, 7.605, 6.976], [2.101, 4.762, 0.071], [9.207, 0.415, 1.779], [10.028, 3.397, 6.055], [10.187, 6.076, 5.526], [5.468, 7.148, 0.764], [7.325, 8.474, 9.591], [3.751, 6.237, 2.675], [2.057, 9.847, 9.446], [9.672, 9.7, 6.537], [0.088, 6.734, 0.317], [3.739, 9.403, 1.071], [1.887, 0.066, 6.679], [3.411, 2.826, 9.082], [4.241, 4.202, 7.408], [7.65, 2.441, 6.343], [5.358, 1.899, 7.587], [7.032, 0.91, 0.143], [6.036, 5.933, 6.047], [5.667, 1.655, 4.911], [6.397, 6.065, 2.927], [1.915, 8.069, 5.07], [4.438, 8.952, 8.664], [5.49, 8.407, 3.027], [1.086, 2.132, 0.654], [4.263, 2.333, 1.049], [6.781, 10.248, 6.584], [0.896, 2.162, 8.297]], "Si": [[6.963, 6.21, 7.33], [6.706, 7.018, 10.023], [6.372, 1.486, 6.424], [3.354, 4.984, 3.661], [4.984, 3.191, 8.54], [3.333, 8.973, 9.921], [5.19, 6.914, 2.316], [7.803, 4.329, 9.451], [4.298, 7.316, 8.393], [8.689, 3.079, 5.199], [9.237, 0.502, 3.392], [9.023, 6.623, 1.214], [9.037, 5.979, 4.29]], "Ta": [[2.594, 3.152, 0.927], [1.402, 6.344, 9.341], [8.095, 9.074, 5.875], [3.732, 2.355, 4.27], [0.711, 9.614, 8.08], [2.161, 3.273, 7.573], [8.262, 9.862, 0.272], [1.922, 9.877, 4.884]]}}, "structure_relaxed_by_dft": {"cubic_cell_side_angstrom": 10.328, "positions_angstrom": {"Al": [[4.415, 5.374, 6.054], [10.147, 1.931, 9.722], [4.524, 9.913, 2.528], [9.792, 4.922, 6.925], [7.432, 8.33, 3.102], [6.89, 1.474, 3.497], [1.695, 6.684, 6.236], [6.031, 2.232, 0.927], [6.521, 4.458, 3.639]], "N": [[9.676, 0.097, 9.329], [8.122, 4.59, 4.599], [5.847, 6.536, 8.609], [1.289, 5.061, 7.666], [7.864, 5.803, 0.191], [7.821, 9.901, 4.0], [6.205, 3.552, 9.641], [8.342, 8.171, 1.563], [3.375, 0.386, 3.864], [0.87, 7.681, 7.903], [4.773, 4.208, 4.416], [2.719, 3.527, 2.958], [3.054, 7.231, 9.677], [8.167, 5.092, 7.864], [8.691, 1.971, 3.969]], "O": [[3.607, 6.822, 7.004], [0.366, 0.012, 3.895], [9.494, 5.99, 2.692], [9.011, 3.276, 9.771], [6.571, 3.054, 2.506], [2.749, 5.536, 5.092], [8.24, 7.441, 4.456], [5.798, 0.725, 2.349], [2.719, 2.553, 5.789], [7.744, 7.626, 6.987], [2.077, 4.718, 0.08], [9.135, 0.426, 1.787], [10.061, 3.404, 6.069], [10.209, 6.082, 5.518], [5.447, 7.14, 0.757], [7.292, 8.502, 9.62], [3.76, 6.205, 2.665], [2.07, 9.799, 9.38], [9.697, 9.655, 6.453], [0.104, 6.749, 0.337], [3.71, 9.409, 1.088], [1.848, 0.04, 6.669], [3.377, 2.84, 9.073], [4.198, 4.214, 7.397], [7.642, 2.532, 6.369], [5.332, 1.927, 7.566], [7.029, 0.933, 0.145], [6.048, 5.922, 6.043], [5.684, 1.68, 4.915], [6.411, 6.046, 2.909], [1.916, 8.072, 5.052], [4.48, 8.925, 8.729], [5.48, 8.385, 3.025], [1.117, 2.056, 0.645], [4.239, 2.291, 1.004], [6.839, 10.312, 6.613], [0.922, 2.225, 8.306]], "Si": [[6.971, 6.212, 7.322], [6.707, 7.025, 10.04], [6.394, 1.537, 6.434], [3.395, 4.959, 3.67], [4.967, 3.21, 8.532], [3.34, 8.965, 9.934], [5.199, 6.896, 2.315], [7.808, 4.341, 9.441], [4.322, 7.303, 8.412], [8.719, 3.091, 5.207], [9.208, 0.492, 3.402], [9.008, 6.643, 1.233], [9.046, 5.98, 4.284]], "Ta": [[2.574, 3.122, 0.931], [1.394, 6.33, 9.375], [8.082, 9.085, 5.878], [3.758, 2.334, 4.281], [0.681, 9.575, 8.082], [2.17, 3.304, 7.555], [8.252, 9.879, 0.247], [1.876, 9.877, 4.881]]}}, "run_times": ["a learned potential's quench at 7 K/ps in LAMMPS, 4 melts to a run, 4 runs (398 to 401 atoms): 2,857 to 3,459 s each on 4 vCPUs (AMD EPYC, Intel Xeon).", "a learned potential's quench of 6 small cells in LAMMPS (77 atoms): 323 s on 4 vCPUs (AMD EPYC).", "r²SCAN relaxation, 6 runs (77 to 82 atoms): 41 to 107 s each on 16 vCPUs (AMD EPYC, Intel Xeon).", "r²SCAN single point, 6 runs (77 to 82 atoms): 6 to 21 s each on 16 vCPUs (AMD EPYC, Intel Xeon).", "HSE06 single point, 6 runs (77 to 82 atoms): 13 to 45 s each on 16 vCPUs (AMD EPYC, Intel Xeon)."]}